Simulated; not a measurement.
{"formula": "Sc2Ir3Si", "space_group": "P6_3/mmc", "property": "orbital make-up of the electronic states", "method": {"name": "r²SCAN, with Löwdin's projections of the states", "program": "our DFT code", "known_error": "In our tests on 61 crystals, our DFT code and VASP agreed within 0.05 eV on a centre and 1 point on a share nine times in ten, but another choice of orbitals often changes a share by 10 to 60% of itself, and typically moves a centre by 0.1 eV, or by 0.3 for an early metal's d and 0.7 for a metal's p."}, "notes": ["Our DFT code projects the states on free atoms' orbitals, made orthogonal by Löwdin's method, and our own script averages over energy, so counts and shares are approximate.", "A shell's centre is the mean energy of the middle 80% of its filled states, over all its element's atoms, and its marks are the means around their 10% and 90% points. Its count includes its share of the bonds, so a formally empty shell has one too.", "Energies are from the Fermi level, and states are counted down to −12 eV, or −17 for Sc 3d and Si 3p. A shell may have gaps between its marks, so its centre is a mean and needn't be a level. Weight in a distant band can pull a mark far out, and the centre too.", "Densities of states are of both spins, and are converged to about 5%, except beside narrow peaks and in dips. Those at the Fermi level are averaged over about 0.1 eV, so beside a steep edge they take in its tail.", "The rest of the states lies in shells that aren't named, such as most elements' outer s, or in no orbital, as between the atoms. Most metals' empty p shells aren't projected on, so their neighbours' counts and shares take in part of that weight.", "The d shell of Sc is wide enough to take in part of the neighbours' states, so its weight in the filled states and at the Fermi level can be too high.", "These states are calculated without spin–orbit coupling, which would split Ir 5d."], "structure": {"cell": {"a": 5.382, "c": 7.583}, "sites": [["Sc", "4f", "1/3", "2/3", 0.0612], ["Ir", "6h", 0.8304, 0.6608, 0.25], ["Si", "2a", 0, 0, 0]], "relaxed_in": "r²SCAN", "starting_structure": "a guess, made by putting other elements into another crystal's structure, and relaxing or resizing it with learned potentials"}, "values": {"filled_shells": {"Sc 3d": {"electrons_per_atom": 1.8, "centre_eV": -2.56, "lower_mark_eV": -5.5, "upper_mark_eV": -0.6}, "Ir 5d": {"electrons_per_atom": 8.1, "centre_eV": -3.24, "lower_mark_eV": -5.6, "upper_mark_eV": -1.0}, "Si 3p": {"electrons_per_atom": 2.9, "centre_eV": -4.75, "lower_mark_eV": -7.1, "upper_mark_eV": -1.1}}, "states_at_the_fermi_level_per_eV_per_atom": 0.5, "mean_states_per_eV_per_atom_in_ranges_from_the_fermi_level": {"−1.5 to 0 eV": 0.76, "−0.3 to 0 eV": 0.45, "0 to 0.3 eV": 0.48, "0 to 1.5 eV": 0.56}, "shares_at_the_fermi_level_percent": {"Ir 5d": 46, "Sc 3d": 26, "Si 3p": 10, "the rest": 18}, "states_at_the_fermi_level_per_eV_per_atom_of_its_element": {"Sc 3d": 0.39, "Ir 5d": 0.45, "Si 3p": 0.3}}, "ground_state": {"method": "r²SCAN", "program": "our DFT code", "energy_above_hull_meV_per_atom": 17, "magnetic_order": "none"}, "notes_on_the_results": {"notes": ["Within 1.5 eV of the Fermi level the density of states, per eV and atom and averaged over about 0.1 eV, is highest (1.17) at −1.00 eV. Within 1.5 eV of the Fermi level it is lowest (0.29) at +0.80 eV."]}, "run_times": {"this_property": ["Our DFT code, r²SCAN single point with density of states (12 atoms, 320 k-points, 1,764-point k-mesh for the density of states): 15 s on 16 vCPUs (AMD EPYC)."]}}